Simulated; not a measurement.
{"material": "Pmc2₁ AlGaN₂(010) [wurtzite (10-10)] on C2/c ZnSiO₃(100)", "family": "junctions of semiconductors and insulators", "design": {"substrate": "ZnSiO3", "film": "AlGaN2", "fit": 1}, "method": "One abrupt interface between two stoichiometric slabs in vacuum, at 0 K, with the film strained to the substrate. Indices are on the axes of each space group's standard setting. Each crystal was relaxed beforehand in r²SCAN+rVV10 in VASP. The learned potential PET-MAD ranked its faces and endings, and with D3 chose the arrangement, and but for magnetic metals and some other magnets set the film's thinning and inner displacements and each slab's far face, which DFT holds as they are. r²SCAN+rVV10 in our DFT code (PAW, 480 eV, dipole correction) relaxed up to 6 Å on each side of the interface, and the same atoms of each slab alone, for up to three pairs of endings. The values are those of the pair with the highest work of separation less the cost of its two cuts, which is the potential's less what the bare slabs gain in DFT. That pair's bare substrate is then looked up in a table, made once beforehand, of the slabs that this library's calculations relaxed for the same cut of that face. The lowest in the same cell and on the same k-mesh is taken, unless one on another mesh, or in a smaller cell that tiles this one, is clearly lower. Any with more paired anions is passed over. The table's slab is run as it stands, in this cell and on this k-mesh, and here it's 0.21 J/m² lower than the search's own. So the work of separation, the substrate's bare levels and the dipole are that slab's. The bare film is the search's own, and may not be its lowest. The field that carries the joined cell's band edges to the interface is still fitted with the search's own slab. Band edges are those of the unstrained bulk crystals in HSE06, plus any spin–orbit shift, lined up by the atoms' potentials in each slab's middle, and followed to the interface along any field there. The spin–orbit shifts of ZnSiO₃ and AlGaN₂ are from r²SCAN in VASP.", "check_against_measurements": {"summary": "The valence offsets were compared with published measurements on 103 pairs, whatever face was measured, and the conduction offsets on 40, many of them derived from measured gaps. They were 0.91 and 0.93 eV off (root mean square). Half of the valence offsets were within 0.38 eV, but 19 missed by over 1 eV, and the worst by 3.9 eV. Sorted afterwards, those with a face that is said to be made neutral by a partly filled plane, or with a warning of a field, did no better than predicting no change, and those with a gap of over 6 eV were about 1.2 eV off. The work and the dipole are unchecked. About a fifth of the library was added after this comparison: most of its magnets, ordered alloys and semimetals, every crystal of over 24 atoms, and those with Pr, Nd or a noble gas.", "properties": {"valence offset": {"bar": "missed, with a mean error in a change of 0.92 eV, against a bar of 0.35 and 1.76 for predicting no change", "least_change_taken_as_resolved": "0.95 eV"}, "conduction offset": {"bar": "missed, with a mean error in a change of 0.70 eV, against a bar of 0.35 and 1.42 for predicting no change", "least_change_taken_as_resolved": "0.95 eV"}}}, "warnings": ["Under this face, AlGaN₂'s ordered cell has planes with unlike shares of Ga and Al, where a random alloy's are alike. So its bare levels and the values belong to this ordering and ending, and needn't be the alloy's.", "AlGaN₂ is a small ordered cell, which stands for a crystal whose mixed atoms are usually disordered. Its gap and band edges may differ from a random one's by a few tenths of an eV.", "Nothing tests how far the two crystals would react in time, or whether this interface could be grown. Other faces, endings or oxygen contents can give very different values."], "caution": "Some of these results are doubtful; see the notes after them.", "substrate": {"formula": "ZnSiO3", "space_group": "C2/c", "lattice_lengths_A": [9.714, 9.108, 5.284], "face": "(100)", "cells_in_the_ending": 1, "outer_planes_before_relaxing": "Zn₂, O₆ at 1.2 Å, Si₂ at 1.8 Å, Si₂ at 2.8 Å (the cut goes through a plane of Zn₄, and leaves it partly filled, with Zn₂)", "on_the_relaxed_bare_face": "each element's outermost atom lies at a depth of 0.0 Å for Zn, 0.3 Å for O and 1.0 Å for Si", "hse06_gap_eV": 5.55, "r2scan_rvv10_gap_without_spin_orbit_coupling_eV": 4.15, "spin_orbit_coupling_included": true, "bare_ionisation_energy_eV": 7.52, "bare_electron_affinity_eV": 1.97}, "film": {"formula": "AlGaN2", "space_group": "Pmc2_1", "lattice_lengths_A": [3.141, 5.435, 5.088], "face": "(010)", "cells_in_the_ending": 1, "outer_planes_before_relaxing": "GaN, AlN at 0.9 Å, AlN at 2.7 Å", "on_the_relaxed_bare_face": "each element's outermost atom lies at a depth of 0.0 Å for N, 0.2 Å for Ga and 0.8 Å for Al", "note": "The lattice lengths are the unstrained crystal's, and the bare levels the strained film's.", "hse06_gap_eV": 4.39, "r2scan_rvv10_gap_without_spin_orbit_coupling_eV": 3.55, "spin_orbit_coupling_included": true, "bare_ionisation_energy_eV": 6.92, "bare_electron_affinity_eV": 2.53}, "fit": "3 cells of AlGaN₂(010) on 1 of ZnSiO₃(100), with [001] along [001], in 48.1 Å² and 176 atoms; the film is strained by +3.9% and −3.4% in the plane and +0.3% along its normal", "values": {"valence_offset_eV": 1.31, "conduction_offset_eV": 0.15, "work_of_separation_J_per_m2": 1.97, "shortest_distance_across_A": 1.92, "interface_dipole_eV": 0.71, "alignment": "between types I and II, as the two conduction edges are nearly level"}, "standard_errors": {}, "definitions": {"valence_offset_eV": "The film's valence edge less the substrate's.", "conduction_offset_eV": "The film's conduction edge less the substrate's.", "work_of_separation_J_per_m2": "The energy to part the interface into two relaxed slabs, with the film still strained.", "shortest_distance_across_A": "The shortest distance between an atom of the substrate and one of the film.", "interface_dipole_eV": "How far joining raises the film's levels against the substrate's, from where a common vacuum level puts them."}, "search": ["the learned potential PET-MAD, with D3's dispersion, relaxed 32 placings, and has a work of separation of 2.18 J/m² for this one, against its own bare slabs", "ZnSiO₃ ends, before relaxing and in one cell of its face, in Zn₂, O₆ at 1.2 Å, Si₂ at 1.8 Å, Si₂ at 2.8 Å (the cut goes through a plane of Zn₄, and leaves it partly filled, with Zn₂)", "AlGaN₂ ends, before relaxing and in one cell of its face, in GaN, AlN at 0.9 Å, AlN at 2.7 Å", "AlGaN₂'s indices are on its ordered cell's axes, and its (010) is the (10-10) face of its parent wurtzite"], "other_endings": [], "bonding": "shortest distance across 1.92 Å (N–Zn, the film's atom first); contacts within 1.17 times their covalent radii and 0.7 Å of both atoms' shortest: N–Zn 4.2 per nm² at 1.92 Å, Ga–O 4.2 per nm² at 1.95–2.01 Å", "structure": {"cell_A": [[5.284, 0.0, 0.0], [0.0, 9.108, 0.0], [0.0, 0.0, 51.84]], "symbols": "Zn Zn O O O O O O Si Si Si Si O O O O O O Zn Zn Zn Zn O O O O O O Si Si Si Si O O O O O O Zn Zn Zn Zn O O O O O O Si Si Si Si O O O O O O Zn Zn Zn Zn O O O O O O Si Si Si Si O O O O O O Zn Zn Ga N Al N N Al N Ga Ga N Al N N Al N Ga Ga N Al N N Al N Ga Ga N Al N N Al N Ga Ga N Al N N Al N Ga Ga N Al N N Al N Ga Ga N Al N N Al N Ga Ga N Al N N Al N Ga Ga N Al N N Al N Ga Ga N Al N N Al N Ga Ga N Al N N Al N Ga Ga N Al N N Al N Ga", "substrate_atoms": 80, "positions_from_the_learned_potential_A": [[5.17, 0.92, 6.68], [0.04, 6.56, 7.02], [0.85, 2.44, 7.01], [3.46, 6.56, 6.98], [3.38, 0.82, 7.16], [0.7, 8.33, 7.21], [4.05, 4.09, 7.3], [1.33, 5.0, 7.26], [0.3, 3.71, 7.74], [2.95, 5.25, 7.71], [3.31, 0.79, 8.74], [0.71, 8.4, 8.85], [4.83, 0.36, 9.31], [2.2, 8.81, 9.32], [0.36, 3.78, 9.38], [2.96, 5.3, 9.36], [2.93, 2.17, 9.5], [0.28, 6.93, 9.41], [1.37, 5.46, 10.55], [4.0, 3.56, 10.52], [1.35, 2.39, 10.51], [3.98, 6.66, 10.48], [2.46, 6.9, 11.63], [5.1, 2.2, 11.63], [4.99, 5.33, 11.65], [2.35, 3.78, 11.65], [0.68, 8.85, 11.82], [3.32, 0.26, 11.82], [2.15, 8.33, 12.31], [4.79, 0.77, 12.31], [4.99, 5.33, 13.28], [2.35, 3.78, 13.28], [1.17, 4.81, 13.77], [3.81, 4.3, 13.77], [2.14, 8.34, 13.94], [4.78, 0.77, 13.94], [4.68, 6.76, 13.96], [2.04, 2.35, 13.96], [3.12, 0.95, 15.06], [0.48, 8.16, 15.06], [3.12, 6.95, 15.06], [0.48, 2.15, 15.06], [4.2, 2.35, 16.16], [1.56, 6.76, 16.16], [1.45, 0.77, 16.18], [4.09, 8.34, 16.18], [2.42, 4.3, 16.35], [5.07, 4.81, 16.35], [3.89, 3.78, 16.84], [1.25, 5.33, 16.84], [1.45, 0.77, 17.81], [4.09, 8.33, 17.81], [2.91, 0.26, 18.3], [0.27, 8.85, 18.3], [3.91, 3.79, 18.46], [1.23, 5.34, 18.49], [1.15, 2.21, 18.48], [3.73, 6.94, 18.54], [4.83, 5.55, 19.52], [2.23, 3.6, 19.59], [4.88, 2.39, 19.55], [2.2, 6.71, 19.71], [0.62, 6.77, 20.84], [3.28, 2.12, 20.53], [3.23, 5.17, 20.64], [0.59, 3.6, 20.83], [4.36, 8.87, 20.95], [1.67, 9.09, 20.93], [0.45, 8.21, 21.58], [3.08, 0.71, 21.27], [3.27, 5.41, 22.25], [0.62, 3.85, 22.41], [4.74, 4.93, 22.84], [2.17, 4.27, 22.82], [0.3, 8.29, 23.24], [3.05, 0.95, 22.86], [2.91, 6.91, 22.55], [0.26, 2.62, 23.44], [3.55, 8.29, 23.63], [3.5, 2.61, 23.62], [3.64, 2.48, 44.93], [0.15, 2.48, 45.16], [0.79, 4.0, 44.38], [2.72, 4.0, 44.27], [0.09, 4.0, 42.55], [3.46, 4.0, 42.46], [2.79, 2.48, 41.61], [0.79, 2.49, 41.6], [3.45, 2.48, 39.77], [0.16, 2.49, 39.75], [0.8, 4.0, 38.85], [2.73, 4.0, 38.81], [0.09, 4.0, 37.1], [3.45, 4.0, 37.06], [2.8, 2.49, 36.16], [0.81, 2.48, 36.14], [3.45, 2.48, 34.32], [0.16, 2.49, 34.3], [0.8, 4.0, 33.4], [2.73, 4.0, 33.36], [0.09, 4.0, 31.65], [3.45, 4.0, 31.61], [2.8, 2.49, 30.71], [0.81, 2.48, 30.69], [3.45, 2.48, 28.88], [0.16, 2.46, 28.84], [0.82, 3.98, 27.99], [2.74, 4.0, 27.96], [0.08, 3.99, 26.21], [3.44, 4.03, 26.2], [2.79, 2.51, 25.38], [0.88, 2.49, 25.28], [3.64, 5.52, 44.93], [0.15, 5.52, 45.16], [0.79, 7.04, 44.38], [2.72, 7.04, 44.27], [0.09, 7.04, 42.55], [3.46, 7.04, 42.46], [2.79, 5.52, 41.61], [0.79, 5.52, 41.6], [3.45, 5.52, 39.77], [0.16, 5.52, 39.75], [0.8, 7.04, 38.85], [2.73, 7.03, 38.81], [0.09, 7.03, 37.1], [3.45, 7.04, 37.06], [2.8, 5.52, 36.16], [0.81, 5.52, 36.14], [3.45, 5.52, 34.32], [0.16, 5.52, 34.3], [0.8, 7.04, 33.4], [2.73, 7.03, 33.36], [0.09, 7.03, 31.65], [3.45, 7.04, 31.61], [2.8, 5.52, 30.71], [0.81, 5.52, 30.69], [3.45, 5.52, 28.89], [0.16, 5.53, 28.84], [0.82, 7.06, 27.97], [2.73, 7.05, 27.95], [0.09, 7.07, 26.16], [3.44, 7.02, 26.18], [2.79, 5.52, 25.38], [0.98, 5.52, 25.56], [3.64, 8.56, 44.93], [0.15, 8.56, 45.16], [0.79, 0.97, 44.38], [2.72, 0.97, 44.27], [0.09, 0.97, 42.55], [3.46, 0.97, 42.46], [2.79, 8.56, 41.61], [0.79, 8.56, 41.6], [3.45, 8.56, 39.77], [0.16, 8.56, 39.75], [0.8, 0.97, 38.85], [2.73, 0.96, 38.81], [0.09, 0.96, 37.1], [3.45, 0.97, 37.06], [2.8, 8.56, 36.16], [0.81, 8.56, 36.14], [3.45, 8.56, 34.32], [0.16, 8.56, 34.3], [0.8, 0.97, 33.4], [2.73, 0.96, 33.36], [0.09, 0.96, 31.65], [3.45, 0.97, 31.61], [2.8, 8.56, 30.71], [0.81, 8.56, 30.69], [3.45, 8.57, 28.88], [0.16, 8.57, 28.84], [0.81, 0.95, 27.92], [2.74, 0.97, 27.92], [0.1, 0.94, 26.09], [3.44, 0.96, 26.16], [2.78, 8.54, 25.36], [0.89, 8.53, 25.14]], "relaxed_positions_A": [[5.17, 0.92, 6.68], [0.04, 6.56, 7.02], [0.85, 2.44, 7.01], [3.46, 6.56, 6.98], [3.38, 0.82, 7.16], [0.7, 8.33, 7.21], [4.05, 4.09, 7.3], [1.33, 5.0, 7.26], [0.3, 3.71, 7.74], [2.95, 5.25, 7.71], [3.31, 0.79, 8.74], [0.71, 8.4, 8.85], [4.83, 0.36, 9.31], [2.2, 8.81, 9.32], [0.36, 3.78, 9.38], [2.96, 5.3, 9.36], [2.93, 2.17, 9.5], [0.28, 6.93, 9.41], [1.37, 5.46, 10.55], [4.0, 3.56, 10.52], [1.35, 2.39, 10.51], [3.98, 6.66, 10.48], [2.46, 6.9, 11.63], [5.1, 2.2, 11.63], [4.99, 5.33, 11.65], [2.35, 3.78, 11.65], [0.68, 8.85, 11.82], [3.32, 0.26, 11.82], [2.15, 8.33, 12.31], [4.79, 0.77, 12.31], [4.99, 5.33, 13.28], [2.35, 3.78, 13.28], [1.17, 4.81, 13.77], [3.81, 4.3, 13.77], [2.14, 8.34, 13.94], [4.78, 0.77, 13.94], [4.68, 6.76, 13.96], [2.04, 2.35, 13.96], [3.12, 0.95, 15.06], [0.48, 8.16, 15.06], [3.12, 6.95, 15.06], [0.48, 2.15, 15.06], [4.2, 2.35, 16.16], [1.56, 6.76, 16.16], [1.45, 0.77, 16.18], [4.09, 8.34, 16.18], [2.42, 4.3, 16.35], [5.07, 4.81, 16.35], [3.89, 3.78, 16.84], [1.25, 5.33, 16.84], [1.45, 0.77, 17.81], [4.09, 8.33, 17.81], [2.91, 0.26, 18.3], [0.27, 8.85, 18.3], [3.91, 3.79, 18.46], [1.24, 5.33, 18.49], [1.15, 2.21, 18.47], [3.74, 6.93, 18.53], [4.84, 5.55, 19.53], [2.23, 3.6, 19.59], [4.88, 2.4, 19.55], [2.2, 6.71, 19.7], [0.62, 6.78, 20.83], [3.29, 2.12, 20.53], [3.23, 5.17, 20.64], [0.59, 3.6, 20.83], [4.35, 8.87, 20.95], [1.65, 9.11, 20.92], [0.44, 8.21, 21.57], [3.07, 0.72, 21.27], [3.27, 5.42, 22.25], [0.62, 3.85, 22.41], [4.74, 4.93, 22.84], [2.18, 4.27, 22.82], [0.3, 8.29, 23.23], [3.04, 0.95, 22.86], [2.91, 6.91, 22.55], [0.25, 2.62, 23.43], [3.55, 8.3, 23.63], [3.49, 2.61, 23.61], [3.65, 2.48, 44.94], [0.16, 2.48, 45.17], [0.8, 4.0, 44.39], [2.72, 4.0, 44.28], [0.1, 4.0, 42.56], [3.47, 4.0, 42.47], [2.8, 2.48, 41.62], [0.8, 2.48, 41.61], [3.45, 2.48, 39.78], [0.16, 2.49, 39.76], [0.81, 4.0, 38.86], [2.74, 4.0, 38.82], [0.1, 4.0, 37.11], [3.46, 4.0, 37.07], [2.81, 2.49, 36.17], [0.81, 2.48, 36.15], [3.45, 2.48, 34.33], [0.16, 2.49, 34.31], [0.81, 4.0, 33.41], [2.74, 4.0, 33.36], [0.1, 4.0, 31.66], [3.46, 4.0, 31.62], [2.81, 2.49, 30.72], [0.81, 2.48, 30.7], [3.45, 2.48, 28.89], [0.16, 2.46, 28.85], [0.82, 3.99, 27.99], [2.73, 4.0, 27.97], [0.08, 3.99, 26.21], [3.43, 4.03, 26.2], [2.78, 2.51, 25.38], [0.87, 2.49, 25.28], [3.65, 5.52, 44.94], [0.16, 5.52, 45.17], [0.8, 7.04, 44.39], [2.72, 7.04, 44.28], [0.1, 7.04, 42.56], [3.47, 7.04, 42.47], [2.8, 5.52, 41.62], [0.8, 5.52, 41.61], [3.45, 5.52, 39.78], [0.16, 5.52, 39.76], [0.81, 7.04, 38.86], [2.74, 7.03, 38.82], [0.1, 7.03, 37.11], [3.46, 7.04, 37.07], [2.81, 5.52, 36.17], [0.81, 5.52, 36.15], [3.45, 5.52, 34.33], [0.16, 5.52, 34.31], [0.81, 7.04, 33.41], [2.74, 7.03, 33.36], [0.1, 7.03, 31.66], [3.46, 7.04, 31.62], [2.81, 5.52, 30.72], [0.81, 5.52, 30.7], [3.45, 5.52, 28.89], [0.17, 5.53, 28.85], [0.82, 7.06, 27.97], [2.74, 7.05, 27.96], [0.08, 7.07, 26.17], [3.43, 7.02, 26.19], [2.77, 5.52, 25.39], [0.96, 5.52, 25.53], [3.65, 8.55, 44.94], [0.16, 8.55, 45.17], [0.8, 0.96, 44.39], [2.72, 0.96, 44.28], [0.1, 0.97, 42.56], [3.47, 0.96, 42.47], [2.8, 8.56, 41.62], [0.8, 8.56, 41.61], [3.45, 8.56, 39.78], [0.16, 8.56, 39.76], [0.81, 0.97, 38.86], [2.74, 0.96, 38.82], [0.1, 0.96, 37.11], [3.46, 0.97, 37.07], [2.81, 8.56, 36.17], [0.81, 8.55, 36.15], [3.45, 8.56, 34.33], [0.16, 8.56, 34.31], [0.81, 0.97, 33.41], [2.74, 0.96, 33.36], [0.1, 0.96, 31.66], [3.46, 0.97, 31.62], [2.81, 8.56, 30.72], [0.81, 8.55, 30.7], [3.45, 8.56, 28.89], [0.16, 8.57, 28.85], [0.82, 0.95, 27.92], [2.74, 0.96, 27.93], [0.1, 0.93, 26.1], [3.44, 0.96, 26.16], [2.78, 8.54, 25.37], [0.88, 8.52, 25.14]], "largest_force_eV_per_A": 0.049}, "notes_on_the_results": {"warnings": ["ZnSiO₃'s bare levels, and so the dipole, are those of its partly filled plane, and may be far from a real surface's. So may the line-up, where the crystals hardly bond.", "Alone, the slab of ZnSiO₃ has rearranged, moving an atom of Zn by 2.9 Å. Its bare levels are that slab's, and the work is measured against it.", "The method joins the film to the table's slab again only where under 0.5 J/m² of work is left, so this joined cell is the search's own, and may not be the lowest. A lower one would have a higher work, and could have another line-up and dipole.", "The comparison with measurements had each search's own bare slabs and joined cell, so it doesn't test a work that is found this way."]}, "run_times": ["structure search with the learned potential PET-MAD and D3 (176 atoms): 559 s on 16 vCPUs (AMD EPYC).", "r²SCAN+rVV10 potentials and edges of a bulk crystal in our DFT code, 2 runs (8 to 20 atoms): 5 to 7 s each on 16 vCPUs (AMD EPYC).", "HSE06 band edges of a bulk crystal in our DFT code, 2 runs (8 to 20 atoms): 7 to 13 s each on 16 vCPUs (AMD EPYC).", "r²SCAN+rVV10 relaxation of a slab in our DFT code, 3 runs (80 to 176 atoms): 61 to 210 s each on 16 vCPUs (AMD EPYC, Intel Xeon).", "r²SCAN+rVV10 single point of a slab in our DFT code, 3 runs (80 to 176 atoms): 24 to 111 s each on 16 vCPUs (AMD EPYC).", "r²SCAN+rVV10 single point of the table's slab in our DFT code (80 atoms): 18 s on 16 vCPUs (AMD EPYC).", "HSE06 band edges of ZnSiO₃, at listed points and over the zone, in our DFT code (20 atoms): 12 s on 16 vCPUs (AMD EPYC).", "HSE06 band edges of AlGaN₂, at listed points and over the zone, in our DFT code (8 atoms): 20 s on 16 vCPUs (Intel Xeon)."]}